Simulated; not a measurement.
{"formula": "HfNi4Al3", "space_group": "R-3m", "property": "plasma frequency and Fermi velocity", "method": {"name": "r²SCAN", "program": "The DFT code and BoltzTraP2 26.3.1", "known_error": "In our tests on 28 metals, its plasma frequencies missed the measured ones by 13% in the median and were mostly too high, most of all in the magnets Fe and FeSn, at 1.7 and 2.6 times the measured."}, "notes": ["BoltzTraP2 interpolated the bands from 512 irreducible k-points. The sums over the Fermi surface are at 300 K, without spin–orbit coupling. The plasma frequency is Drude's, unscreened. All electrons are taken to have one mean free path λ, which isn't calculated. Correlations that make electrons heavier are left out."], "caution": "The crystal's structure or ground state is in some doubt; see the notes after the results.", "structure": {"cell": {"a": 4.15, "c": 20.65}, "sites": [["Hf", "3a", 0, 0, 0], ["Ni", "6c", 0, 0, 0.1268], ["Ni", "6c", 0, 0, 0.3811], ["Al", "3b", 0, 0, 0.5], ["Al", "6c", 0, 0, 0.2471]], "relaxed_in": "r²SCAN", "starting_structure": "a guess, made by putting other elements into a known structure and scaling its cell"}, "values": {"plasma_frequency_eV": 4.69, "rms_fermi_velocity_1e5_m_per_s": 4.53, "resistivity_times_mean_free_path_1e-16_ohm_m2": 10.8, "lowest_plasma_frequency_eV": 4.52, "highest_plasma_frequency_eV": 4.77, "resistivity_times_mean_free_path_along_best_axis_1e-16_ohm_m2": 10.5, "resistivity_times_mean_free_path_along_worst_axis_1e-16_ohm_m2": 11.5}, "ground_state": {"method": "r²SCAN", "program": "dft", "energy_above_hull_meV_per_atom": 57, "magnetic_order": "none"}, "notes_on_the_results": {"notes": ["The plasma frequency is 4.77 eV in the ab plane and 4.52 along c, with a root mean square of 4.69. On their own k-mesh, these sums have 0.53 states per eV and atom at the Fermi level.", "The resistivity times λ is 10.5 × 10⁻¹⁶ Ω m² in the ab plane and 11.5 along c, with a harmonic mean of 10.8.", "The remaining notes are on the crystal's structure and ground state.", "The crystal's relaxation moved far from the starting structure."]}, "run_times": {"this_property": ["r²SCAN single point with band energies, 2 runs (8 atoms, 500 k-points): 19 s (bands at 213 k-points) and 22 s (bands at 98 k-points) on 4 vCPUs (Intel Xeon).", "r²SCAN single point with band energies, 3 runs (8 atoms, 500 k-points): from 11 s to 14 s (both of those: bands at 320 k-points) on 16 vCPUs (Intel Xeon), summing to 38 s.", "BoltzTraP2, band interpolation and Boltzmann transport, 3 runs (8 atoms, 5 bands): from 7 s (98 irreducible k-points) to 8 s (213 irreducible k-points) on 4 vCPUs (AMD EPYC), summing to 22 s.", "Together these used 14 vCPU-minutes."]}}